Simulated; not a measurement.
{"series": "Selective deposition: each precursor on a layer of IiPr [1,3-diisopropylimidazol-2-ylidene] on amorphous SiO₂ with 4.1 OH per nm²", "what_changes": "the precursor", "about": "These values are gathered from the members' own records, and the series may have further members that aren't given here. A pair of members is compared in the methods that have both. The methods disagree on it if two put it in opposite orders, each by more than any stated margin, and it's otherwise too close to tell if one is within that margin. Signs are counted likewise. A percentage is null where the mean size is within the margin. Agreement between methods doesn't show that they're right.", "quantities": [{"quantity": "the whole precursor's adsorption energy on the full layer, in eV", "methods_and_checks": ["Plane-wave PAW DFT on slabs in the DFT code. Learned potentials proposed the structures, r²SCAN+rVV10 converged them, and any other method is a single point on those. Energies have no zero-point terms. Each member has the fastest of its searched reactions, by transition-state theory at 250 °C and 10 Pa, so the sort can change along the series. A product can fall back until its by-product leaves, or until a further step uses it up, which is assumed to take a second. An H atom that splits off an arriving molecule on a metal is assumed not to return. The layer is one packing in a small periodic cell, on an ideal slab, and a missing molecule repeats in every cell. A real layer has a range of gaps, and boundaries and dirt, and can spread aside to make room. A co-reactant can also change it, as by hydrolysing a silane's remaining ligands. So these numbers don't say whether a real film grows. No barrier in a layer has been checked against a measurement. Forty cases on layers were searched again, from another seed and with twice the effort. In r²SCAN+rVV10, 76 bound states moved by 0.06 eV on average (5% of the binding), and three were lower by 0.2 to 0.9 eV. 126 reactions' tops moved by 0.15 eV (13% of their mean distance from the gas's level): 12 were lower by 0.2 to 1.3 eV, and 14 higher by 0.2 to 1.0. So the fastest rate at 250 °C moved over a hundredfold on 17 of 75 faces. Both searches share their potentials and their rules for sites, and can miss the same path. These are calculated steps on ideal slabs, and no forecast of whether or where a film grows, even where the methods agree. A rule that we built on such steps called 22 of 50 published cases of selective deposition rightly (44%), where always saying “no selectivity” gets 25."], "members": [{"member": "Hf(NMe₂)₄ [tetrakis(dimethylamido)hafnium]", "r²SCAN+rVV10": -1.51, "rev-vdW-DF2": -1.23, "optB88-vdW": -1.61, "HSE06-D3(BJ)": -1.4, "ωB97M-V": -1.55}, {"member": "HfCl₄ [hafnium tetrachloride]", "r²SCAN+rVV10": -2.53, "rev-vdW-DF2": -2.12, "optB88-vdW": -2.37, "HSE06-D3(BJ)": -2.53, "ωB97M-V": -2.69}, {"member": "MoCl₅ [molybdenum pentachloride]", "r²SCAN+rVV10": -2.3, "rev-vdW-DF2": -1.94, "optB88-vdW": -2.21, "HSE06-D3(BJ)": -2.32}, {"member": "Ru(EtCp)₂ [bis(ethylcyclopentadienyl)ruthenium]", "r²SCAN+rVV10": -0.92, "rev-vdW-DF2": -0.83, "optB88-vdW": -1.16, "HSE06-D3(BJ)": -0.96, "ωB97M-V": -0.98}, {"member": "Ru(tmm)(CO)₃ [tricarbonyl(trimethylenemethane)ruthenium]", "r²SCAN+rVV10": -0.68, "rev-vdW-DF2": -0.6, "optB88-vdW": -0.88, "HSE06-D3(BJ)": -0.7, "ωB97M-V": -0.71}]}, {"quantity": "the energy of the fastest reaction's top on the full layer, from the reactants, in eV", "methods_and_checks": ["Plane-wave PAW DFT on slabs in the DFT code. Learned potentials proposed the structures, r²SCAN+rVV10 converged them, and any other method is a single point on those. Energies have no zero-point terms. Each member has the fastest of its searched reactions, by transition-state theory at 250 °C and 10 Pa, so the sort can change along the series. A product can fall back until its by-product leaves, or until a further step uses it up, which is assumed to take a second. An H atom that splits off an arriving molecule on a metal is assumed not to return. The layer is one packing in a small periodic cell, on an ideal slab, and a missing molecule repeats in every cell. A real layer has a range of gaps, and boundaries and dirt, and can spread aside to make room. A co-reactant can also change it, as by hydrolysing a silane's remaining ligands. So these numbers don't say whether a real film grows. No barrier in a layer has been checked against a measurement. Forty cases on layers were searched again, from another seed and with twice the effort. In r²SCAN+rVV10, 76 bound states moved by 0.06 eV on average (5% of the binding), and three were lower by 0.2 to 0.9 eV. 126 reactions' tops moved by 0.15 eV (13% of their mean distance from the gas's level): 12 were lower by 0.2 to 1.3 eV, and 14 higher by 0.2 to 1.0. So the fastest rate at 250 °C moved over a hundredfold on 17 of 75 faces. Both searches share their potentials and their rules for sites, and can miss the same path. These are calculated steps on ideal slabs, and no forecast of whether or where a film grows, even where the methods agree. A rule that we built on such steps called 22 of 50 published cases of selective deposition rightly (44%), where always saying “no selectivity” gets 25."], "members": [{"member": "Hf(NMe₂)₄ [tetrakis(dimethylamido)hafnium]", "note": "O–H* + Hf(NMe₂)₄ → O–Hf(NMe₂)₃* + HNMe₂. Its top is a constrained structure, and no saddle.", "r²SCAN+rVV10": -1.12, "rev-vdW-DF2": -0.96, "optB88-vdW": -1.35, "HSE06-D3(BJ)": -1.12, "ωB97M-V": -1.08}, {"member": "HfCl₄ [hafnium tetrachloride]", "note": "O–H* + HfCl₄ → O–HfCl₃* + HCl.", "r²SCAN+rVV10": -1.35, "rev-vdW-DF2": -1.04, "optB88-vdW": -1.28, "HSE06-D3(BJ)": -1.3, "ωB97M-V": -1.44}, {"member": "MoCl₅ [molybdenum pentachloride]", "note": "O–H* + MoCl₅ → O–MoCl₄* + HCl.", "r²SCAN+rVV10": -0.39, "rev-vdW-DF2": -0.18, "optB88-vdW": -0.38, "HSE06-D3(BJ)": -0.34}, {"member": "Ru(EtCp)₂ [bis(ethylcyclopentadienyl)ruthenium]", "note": "O–H* + Ru(EtCp)₂ → O–Ru(EtCp)* + EtCpH.", "r²SCAN+rVV10": 0.97, "rev-vdW-DF2": 1.01, "optB88-vdW": 0.59, "HSE06-D3(BJ)": 1.12, "ωB97M-V": 1.23}, {"member": "Ru(tmm)(CO)₃ [tricarbonyl(trimethylenemethane)ruthenium]", "note": "O–H* + Ru(tmm)(CO)₃ → O–Ru(CO)₃(tmm·H)*.", "r²SCAN+rVV10": 0.38, "rev-vdW-DF2": 0.45, "optB88-vdW": 0.17, "HSE06-D3(BJ)": 0.43, "ωB97M-V": 0.53}]}]}